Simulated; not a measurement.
{"material": "P4₂/nmc ZrO₂(100) on Ia-3 Dy₂O₃(110)", "family": "junctions of semiconductors and insulators", "design": {"substrate": "Dy2O3", "film": "ZrO2 P4_2/nmc", "fit": 1}, "method": "One abrupt interface between two stoichiometric slabs in vacuum, at 0 K, with the film strained to the substrate. Indices are on the axes of each space group's standard setting. Each crystal was relaxed beforehand in r²SCAN+rVV10 in VASP. The learned potential PET-MAD ranked its faces and endings, and with D3 chose the arrangement, and but for magnetic metals and some other magnets set the film's thinning and inner displacements and each slab's far face, which DFT holds as they are. r²SCAN+rVV10 in our DFT code (PAW, 480 eV, dipole correction) relaxed up to 6 Å on each side of the interface, and the same atoms of each slab alone, for up to three pairs of endings. The values are those of the pair with the highest work of separation less the cost of its two cuts, which is the potential's less what the bare slabs gain in DFT. Band edges are those of the unstrained bulk crystals in HSE06, plus any spin–orbit shift from r²SCAN in VASP, lined up by the atoms' potentials in each slab's middle, and followed to the interface along any field there.", "check_against_measurements": {"summary": "The valence offsets were compared with published measurements on 103 pairs, whatever face was measured, and the conduction offsets on 40, many of them derived from measured gaps. They were 0.91 and 0.93 eV off (root mean square). Half of the valence offsets were within 0.38 eV, but 19 missed by over 1 eV, and the worst by 3.9 eV. Sorted afterwards, those with a face that is said to be made neutral by a partly filled plane, or with a warning of a field, did no better than predicting no change, and those with a gap of over 6 eV were about 1.2 eV off. The work and the dipole are unchecked. About a fifth of the library was added after this comparison: most of its magnets, ordered alloys and semimetals, every crystal of over 24 atoms, and those with Pr, Nd or a noble gas.", "properties": {"valence offset": {"bar": "missed, with a mean error in a change of 0.92 eV, against a bar of 0.35 and 1.76 for predicting no change", "least_change_taken_as_resolved": "0.95 eV"}, "conduction offset": {"bar": "missed, with a mean error in a change of 0.70 eV, against a bar of 0.35 and 1.42 for predicting no change", "least_change_taken_as_resolved": "0.95 eV"}}}, "known_limit": "Where our DFT code holds a lanthanide's 4f shell in the core, it uses pslibrary's PAW files with an added f projector. That projector was set by agreement with VASP, so a repeat in VASP isn't wholly independent.", "warnings": ["The 4f electrons of Dy are held in the core, as for a trivalent atom, by pslibrary's PAW files with an added f projector that was set by agreement with VASP.", "Only those faces of Dy₂O₃ that have small cells were tried, so it may have one of lower energy.", "Nothing tests how far the two crystals would react in time, or whether this interface could be grown. Other faces, endings or oxygen contents can give very different values."], "substrate": {"formula": "Dy2O3", "space_group": "Ia-3", "lattice_lengths_A": [10.57, 10.57, 10.57], "face": "(110)", "cells_in_the_ending": 1, "outer_planes_before_relaxing": "DyO₃, Dy₃O₂ at 0.4 Å, O at 0.6 Å, Dy₃O₃ at 2.1 Å", "on_the_relaxed_bare_face": "each element's outermost atom lies at a depth of 0.0 Å for O and 0.2 Å for Dy", "hse06_gap_eV": 5.49, "r2scan_rvv10_gap_without_spin_orbit_coupling_eV": 4.43, "spin_orbit_coupling_included": true, "bare_ionisation_energy_eV": 6.06, "bare_electron_affinity_eV": 0.57}, "film": {"formula": "ZrO2", "space_group": "P4_2/nmc", "lattice_lengths_A": [3.596, 3.596, 5.201], "face": "(100)", "cells_in_the_ending": 1, "outer_planes_before_relaxing": "ZrO₂, ZrO₂ at 1.8 Å", "on_the_relaxed_bare_face": "each element's outermost atom lies at a depth of 0.0 Å for O and 0.3 Å for Zr", "note": "The lattice lengths are the unstrained crystal's, and the bare levels the strained film's.", "hse06_gap_eV": 5.69, "r2scan_rvv10_gap_without_spin_orbit_coupling_eV": 4.58, "spin_orbit_coupling_included": true, "bare_ionisation_energy_eV": 6.95, "bare_electron_affinity_eV": 1.25}, "fit": "4 cells of ZrO₂(100) on 1 of Dy₂O₃(110), with [021] along [1-1-1], in 79.0 Å² and 232 atoms; the film is strained by +3.9% and +1.6% in the plane and −2.2% along its normal", "values": {"valence_offset_eV": 0.06, "conduction_offset_eV": 0.26, "work_of_separation_J_per_m2": 3.19, "shortest_distance_across_A": 2.1, "interface_dipole_eV": 0.95, "alignment": "between types I and II, as the two valence edges are nearly level"}, "standard_errors": {"valence_offset_eV": 0.01, "conduction_offset_eV": 0.01, "interface_dipole_eV": 0.1, "shortest_distance_across_A": 0.01}, "definitions": {"valence_offset_eV": "The film's valence edge less the substrate's.", "conduction_offset_eV": "The film's conduction edge less the substrate's.", "work_of_separation_J_per_m2": "The energy to part the interface into two relaxed slabs, with the film still strained.", "shortest_distance_across_A": "The shortest distance between an atom of the substrate and one of the film.", "interface_dipole_eV": "How far joining raises the film's levels against the substrate's, from where a common vacuum level puts them.", "standard_errors": "Rough allowances for tied endings, a field in a slab, charge in r²SCAN's bands or a semimetal's gap on the k-mesh. They aren't statistical, and leave out the method's own error."}, "search": ["the learned potential PET-MAD, with D3's dispersion, relaxed 32 placings of 2 pairs of endings, and has a work of separation of 3.22 J/m² for this one", "Dy₂O₃ ends, before relaxing and in one cell of its face, in DyO₃, Dy₃O₂ at 0.4 Å, O at 0.6 Å, Dy₃O₃ at 2.1 Å", "ZrO₂ ends, before relaxing and in one cell of its face, in ZrO₂, ZrO₂ at 1.8 Å", "the potential has no spin, and was given Y in place of Dy"], "other_endings": ["in the same DFT with Dy₂O₃ ending in Dy₃O₃, DyO₃ at 0.4 Å, DyO₃ at 1.9 Å, Dy₃O₂ at 2.2 Å, which ranks 0.01 J/m² behind: valence offset +0.05 eV, conduction offset +0.25 eV, dipole +1.14 eV and work of separation 3.18 J/m², with a bare ionisation energy of 5.86 eV for Dy₂O₃ and Zr–O nearest across (its joined cell's furthest atom, of O, moved 0.42 Å)", "another pair of endings ties with the first, in this ranking or in the potential's alone, so its values could have come first"], "bonding": "shortest distance across 2.10 Å (Zr–O, the film's atom first); contacts within 1.17 times their covalent radii and 0.7 Å of both atoms' shortest: Zr–O 7.6 per nm² at 2.10–2.31 Å, O–Dy 10.1 per nm² at 2.16–2.36 Å", "structure": {"cell_A": [[9.154, 0.0, 0.0], [-3.051, 8.63, 0.0], [0.0, 0.0, 50.4]], "symbols": "Dy O O O Dy Dy O O O Dy O Dy O O Dy Dy O O Dy O Dy O O O Dy Dy O O O Dy O Dy O O Dy Dy O O Dy O Dy O O O Dy Dy O O O Dy O Dy O O Dy Dy O O Dy O Dy O O O Dy Dy O O O Dy O Dy O O Dy Dy O O Dy O Dy O O O Dy Dy O O O Dy O Dy O O Dy Dy O O Dy O Zr O O Zr O O Zr O O Zr O O Zr O O Zr O O Zr O O Zr O O Zr O O Zr O O Zr O O Zr O O Zr O O Zr O O Zr O O Zr O O Zr O O Zr O O Zr O O Zr O O Zr O O Zr O O Zr O O Zr O O Zr O O Zr O O Zr O O Zr O O Zr O O Zr O O Zr O O Zr O O Zr O O Zr O O Zr O O Zr O O Zr O O Zr O O Zr O O Zr O O Zr O O Zr O O Zr O O Zr O O", "substrate_atoms": 100, "positions_from_the_learned_potential_A": [[1.73, 5.12, 7.02], [5.41, 7.99, 6.99], [5.15, 0.82, 6.98], [3.92, 5.13, 7.06], [4.37, 2.92, 7.23], [-1.75, 7.25, 7.24], [6.48, 3.27, 7.38], [2.04, 3.06, 7.31], [-0.43, 5.51, 7.19], [7.3, 1.18, 7.4], [-0.76, 8.54, 8.61], [4.39, 6.59, 8.61], [2.03, 6.39, 8.74], [-0.49, 2.27, 8.89], [-1.5, 4.28, 8.86], [1.5, 8.61, 8.93], [6.59, 6.32, 9.01], [4.01, 2.17, 9.25], [1.68, 2.01, 9.21], [6.78, 0.09, 9.26], [-1.33, 7.39, 10.63], [6.59, 3.24, 10.68], [4.06, 5.6, 10.65], [-0.47, 5.25, 10.76], [1.72, 5.67, 10.85], [7.81, 1.36, 10.84], [2.05, 3.47, 10.92], [0.83, 7.83, 11.0], [0.85, 0.79, 11.01], [4.39, 3.39, 11.08], [3.9, 8.62, 12.39], [7.43, 4.45, 12.47], [-2.32, 6.71, 12.48], [3.78, 1.84, 12.62], [4.58, 6.47, 12.71], [1.53, 2.16, 12.71], [-0.73, 2.48, 12.8], [2.32, 6.24, 12.94], [1.72, 8.49, 12.95], [5.25, 4.32, 13.03], [7.82, 0.94, 14.34], [2.2, 3.51, 14.41], [-0.85, 5.11, 14.42], [1.0, 0.86, 14.5], [-1.72, 7.27, 14.58], [4.38, 2.96, 14.58], [0.47, 7.7, 14.65], [5.11, 7.37, 14.73], [5.63, 1.09, 14.74], [1.33, 5.53, 14.82], [5.38, 4.23, 16.13], [1.33, 2.3, 16.21], [8.16, 2.11, 16.21], [2.58, 6.61, 16.36], [4.58, 0.0, 16.45], [-1.53, 4.32, 16.45], [3.53, 2.02, 16.53], [-2.05, 6.52, 16.68], [4.77, 6.33, 16.69], [0.73, 4.4, 16.77], [4.77, 3.1, 18.07], [0.47, 7.54, 18.15], [1.0, 1.26, 18.16], [5.63, 0.93, 18.24], [7.82, 1.36, 18.31], [1.72, 5.67, 18.31], [5.11, 7.77, 18.39], [6.95, 3.52, 18.47], [3.9, 5.12, 18.48], [-1.72, 7.69, 18.56], [0.86, 4.33, 19.87], [4.37, 0.14, 19.97], [3.76, 2.38, 19.93], [6.83, 6.16, 20.11], [1.51, 2.17, 20.16], [4.57, 6.47, 20.22], [2.33, 6.8, 20.29], [8.42, 1.91, 20.41], [-1.31, 4.17, 20.41], [2.19, 0.01, 20.53], [1.73, 5.29, 21.86], [5.26, 7.8, 21.96], [5.16, 0.79, 21.97], [4.04, 5.21, 22.02], [4.37, 3.01, 22.0], [-1.71, 7.25, 22.05], [6.58, 3.36, 22.09], [2.01, 3.08, 22.16], [-0.46, 5.37, 22.21], [7.36, 1.17, 22.26], [-0.78, 8.48, 23.74], [4.4, 6.63, 23.86], [2.04, 6.37, 23.88], [-0.53, 2.15, 23.87], [7.66, 4.21, 23.88], [4.55, 0.05, 24.14], [6.67, 6.26, 23.98], [3.98, 2.42, 24.07], [1.68, 2.01, 24.07], [6.8, 0.16, 24.22], [-1.22, 8.06, 43.11], [0.94, 1.39, 43.42], [5.65, 8.01, 43.39], [1.8, 2.6, 41.9], [2.64, 0.56, 41.64], [-1.96, 6.97, 41.6], [-1.47, 7.74, 39.71], [0.57, 0.89, 39.69], [5.2, 7.36, 39.87], [1.54, 2.24, 38.07], [2.49, 0.35, 38.07], [-2.09, 6.81, 38.07], [-1.48, 7.67, 36.31], [0.62, 0.93, 36.31], [5.2, 7.41, 36.31], [1.54, 2.24, 34.56], [2.49, 0.35, 34.55], [-2.09, 6.81, 34.55], [-1.48, 7.67, 32.8], [0.62, 0.93, 32.8], [5.2, 7.41, 32.8], [1.54, 2.24, 31.04], [2.49, 0.35, 31.04], [-2.09, 6.81, 31.04], [-1.43, 7.65, 29.24], [0.57, 0.91, 29.26], [5.24, 7.36, 29.23], [1.6, 2.21, 27.55], [2.62, 0.47, 27.88], [-1.96, 6.76, 27.42], [-1.55, 7.36, 25.51], [0.85, 0.81, 25.88], [5.33, 7.52, 25.8], [1.83, 5.9, 43.11], [0.94, 7.86, 43.42], [-0.46, 5.85, 43.39], [4.85, 0.44, 41.9], [2.64, 7.03, 41.64], [1.1, 4.82, 41.6], [1.58, 5.58, 39.71], [0.57, 7.37, 39.69], [-0.9, 5.21, 39.87], [4.59, 0.08, 38.07], [2.49, 6.83, 38.07], [0.96, 4.65, 38.07], [1.57, 5.52, 36.31], [0.62, 7.4, 36.31], [-0.9, 5.25, 36.31], [4.59, 0.08, 34.56], [2.49, 6.83, 34.55], [0.96, 4.65, 34.55], [1.57, 5.52, 32.8], [0.62, 7.4, 32.8], [-0.9, 5.25, 32.8], [4.59, 0.08, 31.04], [2.49, 6.83, 31.04], [0.96, 4.65, 31.04], [1.66, 5.44, 29.34], [0.67, 7.31, 29.31], [-1.04, 5.28, 29.29], [1.56, 8.55, 27.59], [2.6, 6.68, 27.4], [0.83, 4.76, 27.63], [1.65, 5.52, 25.86], [0.57, 7.44, 25.93], [-0.6, 5.21, 25.61], [7.93, 1.58, 43.11], [7.04, 3.54, 43.42], [5.65, 1.53, 43.39], [-1.25, 4.76, 41.9], [-0.41, 2.72, 41.64], [7.2, 0.5, 41.6], [7.68, 1.27, 39.71], [6.67, 3.05, 39.69], [5.2, 0.89, 39.87], [-1.52, 4.39, 38.07], [-0.56, 2.51, 38.07], [7.06, 0.34, 38.07], [7.67, 1.2, 36.31], [6.72, 3.08, 36.31], [5.2, 0.94, 36.31], [-1.52, 4.39, 34.56], [-0.56, 2.51, 34.55], [7.06, 0.34, 34.55], [7.67, 1.2, 32.8], [6.72, 3.08, 32.8], [5.2, 0.94, 32.8], [-1.52, 4.39, 31.04], [-0.56, 2.51, 31.04], [7.06, 0.34, 31.04], [7.68, 1.18, 29.27], [6.76, 3.06, 29.27], [5.16, 0.99, 29.28], [-1.36, 4.41, 27.46], [-0.55, 2.48, 27.39], [7.03, 0.33, 27.51], [7.9, 1.06, 25.77], [6.68, 3.12, 25.61], [4.91, 1.12, 26.04], [4.88, 3.74, 43.11], [3.99, 5.7, 43.42], [2.6, 3.69, 43.39], [4.85, 6.91, 41.9], [5.69, 4.88, 41.64], [4.15, 2.66, 41.6], [4.63, 3.43, 39.71], [3.62, 5.21, 39.69], [2.15, 3.05, 39.87], [4.59, 6.55, 38.07], [5.54, 4.67, 38.07], [4.01, 2.5, 38.07], [4.62, 3.36, 36.31], [3.67, 5.24, 36.31], [2.15, 3.09, 36.31], [4.59, 6.55, 34.56], [5.54, 4.67, 34.55], [4.01, 2.5, 34.55], [4.62, 3.36, 32.8], [3.67, 5.24, 32.8], [2.15, 3.09, 32.8], [4.59, 6.55, 31.04], [5.54, 4.67, 31.04], [4.01, 2.5, 31.04], [4.71, 3.36, 29.32], [3.71, 5.22, 29.33], [1.98, 3.16, 29.33], [4.74, 6.49, 27.46], [5.65, 4.64, 27.52], [3.73, 2.84, 27.6], [4.64, 3.24, 25.87], [3.86, 5.2, 25.59], [1.88, 3.38, 25.73]], "relaxed_positions_A": [[1.73, 5.12, 7.02], [5.41, 7.99, 6.99], [5.15, 0.82, 6.98], [3.92, 5.13, 7.06], [4.37, 2.92, 7.23], [-1.75, 7.25, 7.24], [6.48, 3.27, 7.38], [2.04, 3.06, 7.31], [-0.43, 5.51, 7.19], [7.3, 1.18, 7.4], [-0.76, 8.54, 8.61], [4.39, 6.59, 8.61], [2.03, 6.39, 8.74], [-0.49, 2.27, 8.89], [-1.5, 4.28, 8.86], [1.5, 8.61, 8.93], [6.59, 6.32, 9.01], [4.01, 2.17, 9.25], [1.68, 2.01, 9.21], [6.78, 0.09, 9.26], [-1.33, 7.39, 10.63], [6.59, 3.24, 10.68], [4.06, 5.6, 10.65], [-0.47, 5.25, 10.76], [1.72, 5.67, 10.85], [7.81, 1.36, 10.84], [2.05, 3.47, 10.92], [0.83, 7.83, 11.0], [0.85, 0.79, 11.01], [4.39, 3.39, 11.08], [3.9, 8.62, 12.39], [7.43, 4.45, 12.47], [-2.32, 6.71, 12.48], [3.78, 1.84, 12.62], [4.58, 6.47, 12.71], [1.53, 2.16, 12.71], [-0.73, 2.48, 12.8], [2.32, 6.24, 12.94], [1.72, 8.49, 12.95], [5.25, 4.32, 13.03], [7.82, 0.94, 14.34], [2.2, 3.51, 14.41], [-0.85, 5.11, 14.42], [1.0, 0.86, 14.5], [-1.72, 7.27, 14.58], [4.38, 2.96, 14.58], [0.47, 7.7, 14.65], [5.11, 7.37, 14.73], [5.63, 1.09, 14.74], [1.33, 5.53, 14.82], [5.38, 4.23, 16.13], [1.33, 2.3, 16.21], [8.16, 2.11, 16.21], [2.58, 6.61, 16.36], [4.58, 0.0, 16.45], [-1.53, 4.32, 16.45], [3.53, 2.02, 16.53], [-2.05, 6.52, 16.68], [4.77, 6.33, 16.69], [0.73, 4.4, 16.77], [4.77, 3.1, 18.07], [0.47, 7.54, 18.15], [1.0, 1.26, 18.16], [5.63, 0.93, 18.24], [7.82, 1.36, 18.31], [1.72, 5.67, 18.31], [5.11, 7.77, 18.39], [6.95, 3.52, 18.47], [3.9, 5.12, 18.48], [-1.72, 7.69, 18.56], [0.86, 4.32, 19.86], [4.37, 0.14, 19.96], [3.76, 2.38, 19.92], [6.83, 6.16, 20.1], [1.52, 2.17, 20.16], [4.57, 6.47, 20.21], [2.33, 6.8, 20.28], [8.42, 1.91, 20.4], [-1.31, 4.17, 20.4], [2.19, 0.01, 20.52], [1.74, 5.29, 21.85], [5.26, 7.8, 21.94], [5.16, 0.79, 21.95], [4.04, 5.2, 22.01], [4.37, 3.0, 21.99], [-1.71, 7.24, 22.04], [6.58, 3.35, 22.07], [2.01, 3.09, 22.15], [-0.46, 5.37, 22.2], [7.36, 1.17, 22.25], [-0.79, 8.47, 23.73], [4.4, 6.64, 23.85], [2.04, 6.38, 23.85], [-0.53, 2.15, 23.85], [7.67, 4.21, 23.86], [4.55, 0.06, 24.12], [6.66, 6.24, 23.96], [3.98, 2.4, 24.05], [1.68, 2.0, 24.05], [6.79, 0.16, 24.2], [-1.22, 8.05, 43.08], [0.94, 1.38, 43.4], [5.65, 8.0, 43.37], [1.81, 2.6, 41.88], [2.65, 0.56, 41.62], [-1.95, 6.97, 41.58], [-1.46, 7.74, 39.69], [0.58, 0.89, 39.66], [5.21, 7.36, 39.85], [1.54, 2.23, 38.05], [2.5, 0.35, 38.05], [-2.09, 6.81, 38.05], [-1.48, 7.67, 36.29], [0.62, 0.92, 36.29], [5.21, 7.41, 36.29], [1.54, 2.23, 34.53], [2.5, 0.35, 34.53], [-2.09, 6.81, 34.53], [-1.48, 7.67, 32.78], [0.62, 0.92, 32.77], [5.21, 7.41, 32.77], [1.54, 2.23, 31.02], [2.5, 0.35, 31.02], [-2.09, 6.81, 31.02], [-1.43, 7.65, 29.22], [0.57, 0.92, 29.24], [5.26, 7.36, 29.21], [1.59, 2.22, 27.53], [2.61, 0.47, 27.85], [-1.95, 6.75, 27.4], [-1.55, 7.36, 25.49], [0.85, 0.81, 25.86], [5.34, 7.52, 25.76], [1.83, 5.9, 43.08], [0.94, 7.86, 43.4], [-0.45, 5.85, 43.37], [4.86, 0.44, 41.88], [2.65, 7.03, 41.62], [1.1, 4.81, 41.58], [1.59, 5.58, 39.69], [0.58, 7.36, 39.66], [-0.9, 5.2, 39.85], [4.59, 0.07, 38.05], [2.5, 6.82, 38.05], [0.96, 4.65, 38.05], [1.58, 5.51, 36.29], [0.62, 7.4, 36.29], [-0.89, 5.25, 36.29], [4.59, 0.07, 34.53], [2.5, 6.82, 34.53], [0.96, 4.65, 34.53], [1.58, 5.51, 32.78], [0.62, 7.4, 32.77], [-0.89, 5.25, 32.77], [4.59, 0.07, 31.02], [2.5, 6.82, 31.02], [0.96, 4.65, 31.02], [1.66, 5.44, 29.32], [0.68, 7.32, 29.28], [-1.01, 5.28, 29.27], [1.55, 8.56, 27.57], [2.6, 6.69, 27.38], [0.85, 4.75, 27.6], [1.65, 5.53, 25.85], [0.58, 7.45, 25.91], [-0.59, 5.22, 25.59], [7.93, 1.58, 43.08], [7.05, 3.54, 43.4], [5.65, 1.53, 43.37], [-1.24, 4.75, 41.88], [-0.41, 2.72, 41.62], [7.2, 0.5, 41.58], [7.69, 1.27, 39.69], [6.68, 3.05, 39.66], [5.21, 0.89, 39.85], [-1.51, 4.39, 38.05], [-0.55, 2.51, 38.05], [7.07, 0.34, 38.05], [7.68, 1.2, 36.29], [6.72, 3.08, 36.29], [5.21, 0.93, 36.29], [-1.51, 4.39, 34.53], [-0.55, 2.51, 34.53], [7.07, 0.34, 34.53], [7.68, 1.2, 32.78], [6.72, 3.08, 32.77], [5.21, 0.93, 32.77], [-1.51, 4.39, 31.02], [-0.55, 2.51, 31.02], [7.07, 0.34, 31.02], [7.68, 1.18, 29.25], [6.77, 3.07, 29.24], [5.18, 1.0, 29.25], [-1.36, 4.42, 27.44], [-0.55, 2.49, 27.36], [7.05, 0.32, 27.49], [7.89, 1.07, 25.76], [6.68, 3.12, 25.58], [4.94, 1.12, 26.02], [4.88, 3.74, 43.08], [4.0, 5.7, 43.4], [2.6, 3.69, 43.37], [4.86, 6.91, 41.88], [5.7, 4.87, 41.62], [4.15, 2.66, 41.58], [4.64, 3.42, 39.69], [3.63, 5.21, 39.66], [2.16, 3.04, 39.85], [4.59, 6.55, 38.05], [5.55, 4.66, 38.05], [4.02, 2.49, 38.05], [4.63, 3.36, 36.29], [3.67, 5.24, 36.29], [2.16, 3.09, 36.29], [4.59, 6.55, 34.53], [5.55, 4.66, 34.53], [4.02, 2.49, 34.53], [4.63, 3.36, 32.78], [3.67, 5.24, 32.77], [2.16, 3.09, 32.77], [4.59, 6.55, 31.02], [5.55, 4.66, 31.02], [4.02, 2.49, 31.02], [4.72, 3.36, 29.3], [3.72, 5.23, 29.3], [1.99, 3.16, 29.3], [4.74, 6.5, 27.44], [5.64, 4.64, 27.49], [3.74, 2.84, 27.57], [4.64, 3.24, 25.85], [3.86, 5.21, 25.58], [1.88, 3.38, 25.7]], "largest_force_eV_per_A": 0.058}, "run_times": ["structure search with the learned potential PET-MAD and D3 (232 atoms): 637 s on 16 vCPUs (AMD EPYC).", "r²SCAN+rVV10 potentials and edges of a bulk crystal in our DFT code, 2 runs (6 to 40 atoms): 4 to 9 s each on 16 vCPUs (AMD EPYC).", "HSE06 band edges of a bulk crystal in our DFT code (40 atoms): 116 s on 60 vCPUs (AMD EPYC).", "HSE06 band edges of a bulk crystal in our DFT code (6 atoms): 6 s on 16 vCPUs (AMD EPYC).", "r²SCAN+rVV10 relaxation of a slab in our DFT code, 5 runs (100 to 232 atoms): 59 to 732 s each on 16 vCPUs (AMD EPYC, Intel Xeon).", "r²SCAN+rVV10 single point of a slab in our DFT code, 2 runs (232 atoms): 397 to 601 s each on 60 vCPUs (Intel Xeon).", "r²SCAN+rVV10 single point of a slab in our DFT code, 3 runs (100 to 132 atoms): 131 to 216 s each on 16 vCPUs (AMD EPYC, Intel Xeon)."]}